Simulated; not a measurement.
{"series": "Adsorption of the compounds MCl5 on bare bixbyite In₂O₃(111)", "what_changes": "the central atom M", "about": "These values are gathered from the members' own records, and the series may have further members that aren't given here. A pair of members is compared in the methods that have both. The methods disagree on it if two put it in opposite orders, each by more than any stated margin, and it's otherwise too close to tell if one is within that margin. Signs are counted likewise. A percentage is null where the mean size is within the margin. Agreement between methods doesn't show that they're right.", "quantities": [{"quantity": "adsorption energy, in eV", "methods_and_checks": ["Plane-wave PAW DFT, with one adsorbate in a periodic slab's cell. A learned potential proposed the poses, r²SCAN+rVV10 relaxed the best, and the other functionals took its lowest structure, which they relaxed again on metals and left as it was elsewhere, so another form may be lower in them. Each value is for the lowest structure found in which the adsorbate stays whole, counted from the clean slab and the free adsorbate, and is negative for binding. A member that reacted in every start, or in effect in its lowest structure, is missing. Reactions weren't searched for and no barrier was calculated, so a member with no remark on a lower product may be only metastable too. Members can also differ in their cell, as each one's coverage shows, and unlike surfaces in their slab's thickness and in how fully they're ended."], "members": [{"member": "MoCl5", "note": "0.6 per nm²; Mo bonded to the surface's O at 1.80 Å, with 1 Mo–Cl bond much stretched, with 1 In–O bond of the slab opened; the search also met a lower product of a reaction, at -5.82 eV in r²SCAN+rVV10; its class is unchecked against measurements; its own record has a doubt", "r²SCAN+rVV10": -3.13, "rev-vdW-DF2": -2.51, "RPBE-D3": -2.54, "HSE06-D3": -3.43, "ωB97M-V": -3.39}, {"member": "TaCl5", "note": "0.6 per nm²; Ta bonded to the surface's O at 1.93 Å, with 1 Ta–Cl bond much stretched; the search also met a lower product of a reaction, at -3.84 eV in r²SCAN+rVV10; its class is unchecked against measurements; its own record has a doubt", "r²SCAN+rVV10": -3.07, "rev-vdW-DF2": -2.52, "RPBE-D3": -2.43, "HSE06-D3": -3.29, "ωB97M-V": -3.29}, {"member": "WCl5", "note": "0.6 per nm²; W bonded to the surface's O at 1.82 Å; the search also met a lower product of a reaction, at -3.41 eV in r²SCAN+rVV10; its class is unchecked against measurements; its own record has a doubt", "r²SCAN+rVV10": -3.23, "rev-vdW-DF2": -2.71, "RPBE-D3": -2.55, "HSE06-D3": -3.52}], "agreement": {"margin": 0.05, "all methods": {"on_each_member's_sign": {"agree": 3, "disagree": 0}, "on_each_pair's_order": {"agree": 1, "disagree": 0, "too_close_to_tell": 2}}, "rev-vdW-DF2 against r²SCAN+rVV10": {"on_each_member's_sign": {"agree": 3, "disagree": 0}, "on_each_pair's_order": {"agree": 2, "disagree": 0, "too_close_to_tell": 1}, "mean_difference": 0.563, "mean_absolute_difference_as_percent_of_the_mean_size": 17.9, "mean_absolute_difference_in_changes_between_members_as_percent_of_their_mean_size": 62.5}, "RPBE-D3 against r²SCAN+rVV10": {"on_each_member's_sign": {"agree": 3, "disagree": 0}, "on_each_pair's_order": {"agree": 2, "disagree": 0, "too_close_to_tell": 1}, "mean_difference": 0.637, "mean_absolute_difference_as_percent_of_the_mean_size": 20.3, "mean_absolute_difference_in_changes_between_members_as_percent_of_their_mean_size": 56.3}, "HSE06-D3 against r²SCAN+rVV10": {"on_each_member's_sign": {"agree": 3, "disagree": 0}, "on_each_pair's_order": {"agree": 3, "disagree": 0}, "mean_difference": -0.27, "mean_absolute_difference_as_percent_of_the_mean_size": 8.6, "mean_absolute_difference_in_changes_between_members_as_percent_of_their_mean_size": 50.0}, "ωB97M-V against r²SCAN+rVV10": {"on_each_member's_sign": {"agree": 2, "disagree": 0}, "on_each_pair's_order": {"agree": 1, "disagree": 0}, "mean_difference": -0.24, "mean_absolute_difference_as_percent_of_the_mean_size": 7.7, "mean_absolute_difference_in_changes_between_members_as_percent_of_their_mean_size": 66.7}}}]}